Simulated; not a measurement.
{"material": "Pnma Ru₂Si(001) on P2₁3 RuSi(110)", "family": "metals on semiconductors and insulators", "design": {"substrate": "RuSi", "film": "Ru2Si", "fit": 1}, "method": "One abrupt interface between two stoichiometric slabs in vacuum, at 0 K, with the film strained to the substrate. Each crystal was relaxed beforehand in r²SCAN+rVV10 in VASP. The learned potential PET-MAD ranked its faces and endings, and with D3 chose the arrangement, and but for a ferromagnet set the film's thinning and inner displacements and each slab's far face, which DFT holds as they are. r²SCAN+rVV10 in our DFT code (PAW, 480 eV, dipole correction) relaxed up to 6 Å on each side of the interface, and the same atoms of each slab alone, for up to three pairs of endings. The values are those of the pair with the highest work of separation less what its two cuts cost in the potential. Band edges are those of the unstrained bulk crystals in HSE06, plus any spin–orbit shift from r²SCAN in VASP, lined up by the atoms' potentials in each slab's middle, and followed to the interface along any field there.", "check_against_measurements": {"summary": "The barriers were compared with published measurements on 249 pairs, whatever face was measured and with a pair's two barriers related by its measured gap, and were 0.45 eV off for electrons and 0.53 for holes (root mean square), with the largest misses on wide gaps. Their differences between two substrates under one metal beat predicting none, though for electrons only narrowly without the gaps of over 5 eV, but those between two metals on one substrate didn't: they were 0.44 eV off against 0.38, though 70% of those measured at 0.2 eV or more had the right sign. The works were compared with those of 62 pairs, mostly from liquid drops on ceramics or glass and then raised by 28% (the median by which the solid metals' calculated surface energies exceed their liquids' measured surface tensions), and were 0.76 J/m² too high on average, most of all on nitrides, SiC and diamond, and their differences were worse than predicting none (1.04 against 0.54 J/m²). The dipole is unchecked. Where two metals' barriers were calculated to differ by 0.65 eV or more, the measured difference was typically a third of that, so a ranking of metals is the calculation's, and may not hold in real contacts. The 25 electron barriers that were calculated at 0.6 eV or less, with 1.5 eV or more for holes, were 0.5 eV too low on average. About a fifth of the library was added after this comparison: most of its magnets, ordered alloys and semimetals, every crystal of over 24 atoms, and those with Pr, Nd or a noble gas. Eleven electron barriers with those metals, seven of them Cr's, were then 0.77 eV off, or 0.43 without Cr on BN, which was 2.2 eV too low. Three more were stopped unfinished.", "properties": {"electron barrier": {"bar": "missed, with an error in a change of substrate of 0.63 eV, against a bar of 0.40 and 1.31 for predicting no change", "least_change_taken_as_resolved": "0.65 eV"}, "hole barrier": {"bar": "missed, with an error in a change of substrate of 0.80 eV, against a bar of 0.40 and 1.71 for predicting no change", "least_change_taken_as_resolved": "0.8 eV"}}, "failed": {"a barrier's change between two metals on one substrate": "an error of 0.44 eV, against a bar of 0.40 and 0.38 for predicting no change", "work of separation": "an error in a change of 1.04 J/m², against a bar of 0.45 and 0.54 for predicting no change"}}, "known_limit": "Against measurements of liquid metals on crystals with a gap, this method's works of separation did worse than predicting no change. They are those of ideal, clean faces, and can be many times the measured ones, above all on diamond, SiC and nitrides.", "warnings": ["Nothing tests whether the two crystals would react, or whether this interface could be grown. Other faces, endings or oxygen contents can give very different values."], "caution": "Some of these results are doubtful; see the notes after them.", "substrate": {"formula": "RuSi", "space_group": "P2_13", "lattice_lengths_A": [4.701, 4.701, 4.701], "face": "(110)", "cells_in_the_ending": 1, "outer_planes_before_relaxing": "Si, RuSi at 0.6 Å, Ru₂ at 1.4 Å, RuSi at 2.2 Å", "hse06_gap_eV": 0.7, "spin_orbit_coupling_included": true, "bare_ionisation_energy_eV": 5.49, "bare_electron_affinity_eV": 4.8}, "film": {"formula": "Ru2Si", "space_group": "Pnma", "lattice_lengths_A": [5.26, 4.004, 7.383], "face": "(001)", "cells_in_the_ending": 1, "outer_planes_before_relaxing": "RuSi, Ru at 1.1 Å, Ru at 1.6 Å, RuSi at 2.6 Å", "bare_work_function_eV": 4.68}, "fit": "3 cells of Ru₂Si(001) on 2 of RuSi(110), with [1-10] along [1-10], in 62.5 Å² and 184 atoms; the film is strained by +3.2% and −4.1% in the plane and +1.3% along its normal", "values": {"electron_barrier_eV": 0.41, "hole_barrier_eV": 0.28, "work_of_separation_J_per_m2": 4.44, "shortest_distance_across_A": 2.28, "interface_dipole_eV": -0.53}, "standard_errors": {"electron_barrier_eV": 0.2, "hole_barrier_eV": 0.2}, "definitions": {"electron_barrier_eV": "The substrate's conduction edge less the Fermi level.", "hole_barrier_eV": "The Fermi level less the substrate's valence edge.", "work_of_separation_J_per_m2": "The energy to part the interface into two relaxed slabs, with the film still strained.", "shortest_distance_across_A": "The shortest distance between an atom of the substrate and one of the film.", "interface_dipole_eV": "How far joining raises the film's levels against the substrate's, from where a common vacuum level puts them.", "standard_errors": "Rough allowances for tied endings, a field in a slab or charge in r²SCAN's bands. They aren't statistical, and leave out the method's own error."}, "search": ["the learned potential PET-MAD, with D3's dispersion, relaxed 32 placings, and has a work of separation of 4.81 J/m² for this one", "RuSi ends, before relaxing and in one cell of its face, in Si, RuSi at 0.6 Å, Ru₂ at 1.4 Å, RuSi at 2.2 Å", "Ru₂Si ends, before relaxing and in one cell of its face, in RuSi, Ru at 1.1 Å, Ru at 1.6 Å, RuSi at 2.6 Å"], "other_endings": [], "bonding": "shortest distance across 2.28 Å (Ru–Si, the film's atom first); contacts within 1.17 times their covalent radii and 0.7 Å of both atoms' shortest: Ru–Si 17.6 per nm² at 2.28–2.89 Å, Si–Ru 8.0 per nm² at 2.31–2.94 Å, Si–Si 6.4 per nm² at 2.39–2.59 Å, Ru–Ru 17.6 per nm² at 2.62–3.24 Å", "structure": {"cell_A": [[0.0, 6.648, 0.0], [-9.402, 0.0, 0.0], [0.0, 0.0, 50.4]], "symbols": "Si Ru Si Ru Ru Ru Si Si Si Ru Si Ru Ru Ru Si Si Si Ru Si Ru Ru Ru Si Si Si Ru Si Ru Ru Ru Si Si Si Ru Si Ru Ru Ru Si Si Si Ru Si Ru Ru Ru Si Si Si Ru Si Ru Ru Ru Si Si Si Ru Si Ru Ru Ru Si Si Si Ru Si Ru Ru Ru Si Si Si Ru Si Ru Ru Ru Si Si Si Ru Si Ru Ru Ru Si Si Si Ru Si Ru Ru Ru Si Si Si Ru Si Ru Ru Ru Si Si Si Ru Si Ru Ru Ru Si Si Ru Si Ru Ru Si Ru Ru Si Ru Ru Si Ru Ru Si Ru Ru Si Ru Ru Si Ru Ru Si Ru Ru Si Ru Ru Si Ru Ru Si Ru Ru Si Ru Ru Si Ru Ru Si Ru Ru Si Ru Ru Si Ru Ru Si Ru Ru Si Ru Ru Si Ru Ru Si Ru Ru Si Ru Ru Si Ru Ru Si Ru Ru Si Ru", "substrate_atoms": 112, "positions_from_the_learned_potential_A": [[-1.86, 3.23, 6.68], [-4.18, 2.63, 7.2], [-2.81, 0.64, 7.35], [-0.48, 0.1, 7.94], [-2.8, 5.0, 8.07], [-1.78, 2.42, 8.89], [-0.39, 4.45, 8.61], [-4.26, 1.73, 9.41], [-1.91, 6.61, 9.86], [-4.16, 5.86, 10.46], [-2.75, 3.95, 10.45], [-0.56, 3.34, 11.27], [-2.9, 1.66, 11.34], [-1.79, 5.78, 12.12], [-0.41, 1.08, 12.12], [-4.29, 4.99, 12.7], [-1.94, 3.32, 13.19], [-4.14, 2.53, 13.78], [-2.76, 0.58, 13.78], [-0.56, 0.0, 14.58], [-2.92, 4.99, 14.64], [-1.79, 2.46, 15.44], [-0.41, 4.4, 15.44], [-4.29, 1.66, 16.02], [-1.94, 0.0, 16.52], [-4.14, 5.85, 17.1], [-2.76, 3.91, 17.1], [-0.56, 3.32, 17.9], [-2.92, 1.66, 17.97], [-1.79, 5.78, 18.76], [-0.41, 1.08, 18.76], [-4.29, 4.99, 19.35], [-1.94, 3.32, 19.84], [-4.14, 2.53, 20.43], [-2.76, 0.58, 20.43], [-0.56, 0.0, 21.23], [-2.92, 4.99, 21.29], [-1.79, 2.46, 22.09], [-0.41, 4.4, 22.09], [-4.29, 1.66, 22.67], [-1.94, 0.0, 23.17], [-4.14, 5.85, 23.75], [-2.76, 3.91, 23.75], [-0.52, 3.3, 24.5], [-2.93, 1.66, 24.64], [-1.84, 5.73, 25.36], [-0.38, 1.02, 25.38], [-4.33, 5.02, 26.02], [-1.98, 3.33, 26.32], [-4.18, 2.56, 27.14], [-2.82, 0.55, 26.96], [-0.58, 6.62, 27.7], [-2.89, 4.89, 27.91], [-1.78, 2.4, 28.47], [-0.49, 4.38, 28.61], [-3.31, 0.82, 29.42], [-6.56, 3.23, 6.68], [-8.88, 2.63, 7.2], [-7.51, 0.64, 7.35], [-5.18, 0.1, 7.94], [-7.5, 5.0, 8.07], [-6.48, 2.42, 8.89], [-5.09, 4.45, 8.61], [-8.96, 1.73, 9.41], [-6.61, 6.61, 9.86], [-8.86, 5.86, 10.46], [-7.45, 3.95, 10.45], [-5.26, 3.34, 11.27], [-7.6, 1.66, 11.34], [-6.49, 5.78, 12.12], [-5.11, 1.08, 12.12], [-8.99, 4.99, 12.7], [-6.64, 3.32, 13.19], [-8.84, 2.53, 13.78], [-7.46, 0.58, 13.78], [-5.27, 0.0, 14.58], [-7.62, 4.99, 14.64], [-6.49, 2.46, 15.44], [-5.11, 4.4, 15.44], [-8.99, 1.66, 16.02], [-6.64, 0.0, 16.52], [-8.84, 5.85, 17.1], [-7.46, 3.91, 17.1], [-5.27, 3.32, 17.9], [-7.62, 1.66, 17.97], [-6.49, 5.78, 18.76], [-5.11, 1.08, 18.76], [-8.99, 4.99, 19.35], [-6.64, 3.32, 19.84], [-8.84, 2.53, 20.43], [-7.46, 0.58, 20.43], [-5.27, 0.0, 21.23], [-7.62, 4.99, 21.29], [-6.49, 2.46, 22.09], [-5.11, 4.4, 22.09], [-8.99, 1.66, 22.67], [-6.64, 0.0, 23.17], [-8.84, 5.85, 23.75], [-7.46, 3.91, 23.75], [-5.27, 3.33, 24.57], [-7.59, 1.65, 24.59], [-6.49, 5.81, 25.46], [-5.14, 1.1, 25.47], [-8.99, 5.01, 25.99], [-6.59, 3.34, 26.52], [-8.77, 2.53, 26.98], [-7.43, 0.55, 27.2], [-5.17, 0.05, 28.07], [-7.65, 4.92, 28.01], [-6.6, 2.45, 28.81], [-5.36, 4.53, 28.86], [-8.93, 1.58, 29.1], [-0.45, 4.9, 43.72], [-8.42, 0.27, 43.52], [-2.79, 4.92, 42.86], [-1.2, 0.51, 42.31], [-0.35, 5.04, 41.41], [-8.08, 0.76, 41.16], [-2.34, 5.55, 40.28], [-0.63, 1.32, 39.91], [-9.19, 5.83, 39.12], [-7.63, 1.4, 38.57], [-2.2, 5.74, 37.78], [-0.77, 1.13, 37.44], [-0.25, 5.18, 36.53], [-8.22, 0.56, 36.18], [-2.79, 4.91, 35.39], [-1.3, 0.53, 34.85], [-0.4, 5.07, 34.12], [-8.13, 0.69, 33.78], [-2.24, 5.65, 32.63], [-0.68, 1.32, 32.62], [-9.11, 5.71, 31.79], [-7.98, 1.59, 31.22], [-2.3, 5.2, 30.22], [-1.18, 0.59, 30.44], [-6.72, 2.68, 43.72], [-5.29, 4.7, 43.52], [-9.06, 2.7, 42.86], [-7.47, 4.95, 42.31], [-6.61, 2.83, 41.41], [-4.95, 5.19, 41.16], [-8.61, 3.33, 40.28], [-6.9, 5.75, 39.91], [-6.06, 3.61, 39.12], [-4.5, 5.83, 38.57], [-8.47, 3.52, 37.78], [-7.04, 5.56, 37.44], [-6.51, 2.96, 36.53], [-5.08, 5.0, 36.18], [-9.05, 2.69, 35.39], [-7.46, 4.89, 34.9], [-6.59, 2.76, 34.02], [-4.93, 5.09, 33.66], [-8.57, 3.4, 32.92], [-6.93, 5.58, 32.62], [-6.08, 3.6, 31.5], [-4.48, 5.81, 30.95], [-8.13, 3.94, 30.34], [-6.96, 6.12, 30.24], [-3.59, 0.46, 43.72], [-2.16, 2.48, 43.52], [-5.93, 0.49, 42.86], [-4.33, 2.73, 42.31], [-3.48, 0.61, 41.41], [-1.81, 2.98, 41.16], [-5.47, 1.12, 40.28], [-3.77, 3.53, 39.91], [-2.93, 1.4, 39.12], [-1.36, 3.61, 38.57], [-5.34, 1.31, 37.78], [-3.9, 3.35, 37.44], [-3.38, 0.74, 36.53], [-1.95, 2.78, 36.18], [-5.92, 0.47, 35.39], [-4.3, 2.63, 34.72], [-3.64, 0.41, 34.09], [-1.77, 3.08, 33.72], [-5.68, 0.97, 32.72], [-3.64, 3.73, 32.31], [-3.12, 1.49, 31.94], [-1.09, 3.36, 30.97], [-5.4, 1.4, 30.47], [-3.81, 3.2, 29.9]], "relaxed_positions_A": [[-1.86, 3.23, 6.68], [-4.18, 2.63, 7.2], [-2.81, 0.64, 7.35], [-0.48, 0.1, 7.94], [-2.8, 5.0, 8.07], [-1.78, 2.42, 8.89], [-0.39, 4.45, 8.61], [-4.26, 1.73, 9.41], [-1.91, 6.61, 9.86], [-4.16, 5.86, 10.46], [-2.75, 3.95, 10.45], [-0.56, 3.34, 11.27], [-2.9, 1.66, 11.34], [-1.79, 5.78, 12.12], [-0.41, 1.08, 12.12], [-4.29, 4.99, 12.7], [-1.94, 3.32, 13.19], [-4.14, 2.53, 13.78], [-2.76, 0.58, 13.78], [-0.56, 0.0, 14.58], [-2.92, 4.99, 14.64], [-1.79, 2.46, 15.44], [-0.41, 4.4, 15.44], [-4.29, 1.66, 16.02], [-1.94, 0.0, 16.52], [-4.14, 5.85, 17.1], [-2.76, 3.91, 17.1], [-0.56, 3.32, 17.9], [-2.92, 1.66, 17.97], [-1.79, 5.78, 18.76], [-0.41, 1.08, 18.76], [-4.29, 4.99, 19.35], [-1.94, 3.32, 19.84], [-4.14, 2.53, 20.43], [-2.76, 0.58, 20.43], [-0.56, 0.0, 21.23], [-2.92, 4.99, 21.29], [-1.79, 2.46, 22.09], [-0.41, 4.4, 22.09], [-4.29, 1.66, 22.67], [-1.94, 0.0, 23.17], [-4.14, 5.85, 23.75], [-2.76, 3.91, 23.75], [-0.53, 3.3, 24.52], [-2.93, 1.66, 24.62], [-1.82, 5.74, 25.34], [-0.37, 1.02, 25.41], [-4.32, 5.01, 26.03], [-1.97, 3.32, 26.35], [-4.17, 2.52, 27.13], [-2.81, 0.53, 26.99], [-0.56, 6.62, 27.74], [-2.89, 4.88, 27.89], [-1.77, 2.4, 28.5], [-0.47, 4.38, 28.64], [-3.36, 0.85, 29.45], [-6.56, 3.23, 6.68], [-8.88, 2.63, 7.2], [-7.51, 0.64, 7.35], [-5.18, 0.1, 7.94], [-7.5, 5.0, 8.07], [-6.48, 2.42, 8.89], [-5.09, 4.45, 8.61], [-8.96, 1.73, 9.41], [-6.61, 6.61, 9.86], [-8.86, 5.86, 10.46], [-7.45, 3.95, 10.45], [-5.26, 3.34, 11.27], [-7.6, 1.66, 11.34], [-6.49, 5.78, 12.12], [-5.11, 1.08, 12.12], [-8.99, 4.99, 12.7], [-6.64, 3.32, 13.19], [-8.84, 2.53, 13.78], [-7.46, 0.58, 13.78], [-5.27, 0.0, 14.58], [-7.62, 4.99, 14.64], [-6.49, 2.46, 15.44], [-5.11, 4.4, 15.44], [-8.99, 1.66, 16.02], [-6.64, 0.0, 16.52], [-8.84, 5.85, 17.1], [-7.46, 3.91, 17.1], [-5.27, 3.32, 17.9], [-7.62, 1.66, 17.97], [-6.49, 5.78, 18.76], [-5.11, 1.08, 18.76], [-8.99, 4.99, 19.35], [-6.64, 3.32, 19.84], [-8.84, 2.53, 20.43], [-7.46, 0.58, 20.43], [-5.27, 0.0, 21.23], [-7.62, 4.99, 21.29], [-6.49, 2.46, 22.09], [-5.11, 4.4, 22.09], [-8.99, 1.66, 22.67], [-6.64, 0.0, 23.17], [-8.84, 5.85, 23.75], [-7.46, 3.91, 23.75], [-5.27, 3.33, 24.57], [-7.59, 1.65, 24.59], [-6.5, 5.79, 25.45], [-5.13, 1.08, 25.45], [-8.99, 5.01, 26.0], [-6.58, 3.32, 26.53], [-8.76, 2.52, 27.01], [-7.45, 0.54, 27.2], [-5.21, 0.03, 28.0], [-7.61, 4.92, 28.0], [-6.58, 2.44, 28.86], [-5.34, 4.57, 28.95], [-8.93, 1.59, 29.15], [-0.46, 4.94, 43.8], [-8.43, 0.31, 43.6], [-2.79, 4.96, 42.94], [-1.2, 0.56, 42.39], [-0.35, 5.09, 41.49], [-8.08, 0.8, 41.23], [-2.34, 5.59, 40.36], [-0.64, 1.36, 39.99], [-9.2, 5.88, 39.2], [-7.63, 1.44, 38.65], [-2.2, 5.78, 37.86], [-0.77, 1.17, 37.51], [-0.25, 5.22, 36.61], [-8.22, 0.61, 36.26], [-2.79, 4.95, 35.47], [-1.31, 0.57, 34.93], [-0.39, 5.16, 34.17], [-8.13, 0.74, 33.83], [-2.24, 5.67, 32.68], [-0.7, 1.36, 32.71], [-9.13, 5.77, 31.81], [-8.01, 1.67, 31.28], [-2.32, 5.26, 30.22], [-1.21, 0.64, 30.49], [-6.72, 2.72, 43.8], [-5.29, 4.74, 43.6], [-9.06, 2.75, 42.94], [-7.47, 4.99, 42.39], [-6.62, 2.87, 41.49], [-4.95, 5.24, 41.23], [-8.61, 3.38, 40.36], [-6.9, 5.8, 39.99], [-6.06, 3.66, 39.2], [-4.5, 5.87, 38.65], [-8.47, 3.57, 37.86], [-7.04, 5.61, 37.51], [-6.52, 3.0, 36.61], [-5.08, 5.04, 36.26], [-9.06, 2.73, 35.47], [-7.47, 4.93, 34.97], [-6.6, 2.82, 34.09], [-4.94, 5.14, 33.71], [-8.58, 3.46, 32.99], [-6.95, 5.6, 32.67], [-6.09, 3.6, 31.56], [-4.5, 5.85, 31.04], [-8.12, 4.02, 30.38], [-6.94, 6.18, 30.27], [-3.59, 0.51, 43.8], [-2.16, 2.53, 43.6], [-5.93, 0.53, 42.94], [-4.33, 2.78, 42.39], [-3.48, 0.66, 41.49], [-1.81, 3.02, 41.23], [-5.48, 1.16, 40.36], [-3.77, 3.58, 39.99], [-2.93, 1.44, 39.2], [-1.36, 3.66, 38.65], [-5.34, 1.35, 37.86], [-3.9, 3.39, 37.51], [-3.38, 0.79, 36.61], [-1.95, 2.82, 36.26], [-5.92, 0.52, 35.47], [-4.32, 2.68, 34.81], [-3.65, 0.45, 34.16], [-1.75, 3.15, 33.78], [-5.71, 1.0, 32.8], [-3.65, 3.75, 32.38], [-3.13, 1.52, 32.02], [-1.1, 3.41, 31.0], [-5.38, 1.45, 30.57], [-3.78, 3.24, 29.96]], "largest_force_eV_per_A": 0.017}, "notes_on_the_results": {"warnings": ["Alone, the slab of RuSi has states deep in its gap, as a face that isn't fully reconstructed does. Its bare levels, the dipole and the work may therefore be far from a real surface's.", "The Fermi level has reached r²SCAN's own valence band, whose carriers hold it back, so the barriers are less sure. The edges are read just behind the relaxed atoms.", "The interface has rearranged, moving an atom of Si in RuSi by 1.2 Å. The work includes that, and another search could end elsewhere."]}, "run_times": ["structure search with the learned potential PET-MAD and D3 (184 atoms): 327 s on 16 vCPUs (AMD EPYC).", "r²SCAN+rVV10 potentials and edges of a bulk crystal in our DFT code (8 atoms): 6 s on 16 vCPUs (AMD EPYC).", "HSE06 band edges of a bulk crystal in our DFT code (8 atoms): 9 s on 16 vCPUs (AMD EPYC).", "r²SCAN+rVV10 relaxation of a slab in our DFT code, 3 runs (72 to 184 atoms): 111 to 1,508 s each on 16 vCPUs (AMD EPYC, Intel Xeon).", "r²SCAN+rVV10 single point of a slab in our DFT code (184 atoms): 301 s on 60 vCPUs (AMD EPYC).", "r²SCAN+rVV10 single point of a slab in our DFT code, 2 runs (72 to 112 atoms): 103 to 179 s each on 16 vCPUs (AMD EPYC)."]}